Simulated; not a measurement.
{"material": "P6/mmm TaB₂(10-11) on I-42d CuGaSe₂(101)", "family": "metals on semiconductors and insulators", "design": {"substrate": "CuGaSe2", "film": "TaB2", "fit": 1}, "method": "One abrupt interface between two stoichiometric slabs in vacuum, at 0 K, with the film strained to the substrate. Indices are on the axes of each space group's standard setting. Each crystal was relaxed beforehand in r²SCAN+rVV10 in VASP. The learned potential PET-MAD ranked its faces and endings, and with D3 chose the arrangement, and but for magnetic metals and some other magnets set the film's thinning and inner displacements and each slab's far face, which DFT holds as they are. r²SCAN+rVV10 in our DFT code (PAW, 480 eV, dipole correction) relaxed up to 6 Å on each side of the interface, and the same atoms of each slab alone, for up to three pairs of endings. The values are those of the pair with the highest work of separation less the cost of its two cuts, which is the potential's less what the bare slabs gain in DFT. Band edges are those of the unstrained bulk crystals in HSE06, plus any spin–orbit shift from r²SCAN in VASP, lined up by the atoms' potentials in each slab's middle, and followed to the interface along any field there.", "check_against_measurements": {"summary": "The barriers were compared with published measurements on 249 pairs, whatever face was measured and with a pair's two barriers related by its measured gap, and were 0.45 eV off for electrons and 0.53 for holes (root mean square), with the largest misses on wide gaps. Their differences between two substrates under one metal beat predicting none, though for electrons only narrowly without the gaps of over 5 eV, but those between two metals on one substrate didn't: they were 0.44 eV off against 0.38, though 70% of those measured at 0.2 eV or more had the right sign. The works were compared with those of 62 pairs, mostly from liquid drops on ceramics or glass and then raised by 28% (the median by which the solid metals' calculated surface energies exceed their liquids' measured surface tensions), and were 0.76 J/m² too high on average, most of all on nitrides, SiC and diamond, and their differences were worse than predicting none (1.04 against 0.54 J/m²). The dipole is unchecked. Where two metals' barriers were calculated to differ by 0.65 eV or more, the measured difference was typically a third of that, so a ranking of metals is the calculation's, and may not hold in real contacts. The 25 electron barriers that were calculated at 0.6 eV or less, with 1.5 eV or more for holes, were 0.5 eV too low on average. About a fifth of the library was added after this comparison: most of its magnets, ordered alloys and semimetals, every crystal of over 24 atoms, and those with Pr, Nd or a noble gas. Eleven electron barriers with those metals, seven of them Cr's, were then 0.77 eV off, or 0.43 without Cr on BN, which was 2.2 eV too low. Three more were stopped unfinished.", "properties": {"electron barrier": {"bar": "missed, with an error in a change of substrate of 0.63 eV, against a bar of 0.40 and 1.31 for predicting no change", "least_change_taken_as_resolved": "0.65 eV"}, "hole barrier": {"bar": "missed, with an error in a change of substrate of 0.80 eV, against a bar of 0.40 and 1.71 for predicting no change", "least_change_taken_as_resolved": "0.8 eV"}}, "failed": {"a barrier's change between two metals on one substrate": "an error of 0.44 eV, against a bar of 0.40 and 0.38 for predicting no change", "work of separation": "an error in a change of 1.04 J/m², against a bar of 0.45 and 0.54 for predicting no change"}}, "known_limit": "Against measurements of liquid metals on crystals with a gap, this method's works of separation did worse than predicting no change. They are those of ideal, clean faces, and can be many times the measured ones, above all on diamond, SiC and nitrides. Our DFT code often warns that a k-mesh, which is shifted off Γ, lacks the crystal's symmetry. For 107 bulk crystals with that warning, the HSE06 gaps were within 0.1 eV of VASP's. Its effect on the slabs is untested.", "warnings": ["Nothing tests how far the two crystals would react in time, or whether this interface could be grown. Other faces, endings or oxygen contents can give very different values."], "caution": "Some of these results are doubtful; see the notes after them.", "substrate": {"formula": "CuGaSe2", "space_group": "I-42d", "lattice_lengths_A": [5.594, 5.594, 11.04], "face": "(101)", "cells_in_the_ending": 1, "outer_planes_before_relaxing": "Cu, Se at 0.6 Å, Cu at 1.2 Å, Se at 1.9 Å", "on_the_relaxed_bare_face": "each element's outermost atom lies at a depth of 0.0 Å for Se, 0.6 Å for Cu and 2.1 Å for Ga", "hse06_gap_eV": 1.36, "r2scan_rvv10_gap_without_spin_orbit_coupling_eV": 0.59, "spin_orbit_coupling_included": true, "bare_ionisation_energy_eV": 5.54, "bare_electron_affinity_eV": 4.17}, "film": {"formula": "TaB2", "space_group": "P6/mmm", "lattice_lengths_A": [3.082, 3.082, 3.31], "face": "(10-11)", "cells_in_the_ending": 1, "outer_planes_before_relaxing": "B, Ta at 0.3 Å, B at 0.7 Å, B at 2.1 Å", "on_the_relaxed_bare_face": "each element's outermost atom lies at a depth of 0.0 Å for B and 0.4 Å for Ta", "note": "The lattice lengths are the unstrained crystal's, and the bare levels the strained film's.", "bare_work_function_eV": 4.5}, "fit": "8 cells of TaB₂(10-11) on 3 of CuGaSe₂(101), with [14-5-6] along [1-3-1], in 103.9 Å² and 264 atoms; the film is strained by +0.4% and −1.3% in the plane and +0.2% along its normal", "values": {"electron_barrier_eV": 0.49, "hole_barrier_eV": 0.88, "work_of_separation_J_per_m2": 1.08, "shortest_distance_across_A": 1.98, "interface_dipole_eV": -0.16}, "standard_errors": {}, "definitions": {"electron_barrier_eV": "The substrate's conduction edge less the Fermi level.", "hole_barrier_eV": "The Fermi level less the substrate's valence edge.", "work_of_separation_J_per_m2": "The energy to part the interface into two relaxed slabs, with the film still strained.", "shortest_distance_across_A": "The shortest distance between an atom of the substrate and one of the film.", "interface_dipole_eV": "How far joining raises the film's levels against the substrate's, from where a common vacuum level puts them."}, "search": ["the learned potential PET-MAD, with D3's dispersion, relaxed 32 placings of 2 pairs of endings, and has a work of separation of 1.38 J/m² for this one", "CuGaSe₂ ends, before relaxing and in one cell of its face, in Cu, Se at 0.6 Å, Cu at 1.2 Å, Se at 1.9 Å", "TaB₂ ends, before relaxing and in one cell of its face, in B, Ta at 0.3 Å, B at 0.7 Å, B at 2.1 Å"], "other_endings": ["in the same DFT with CuGaSe₂ ending in Se, Ga at 0.6 Å, Se at 1.3 Å, Ga at 1.9 Å, which ranks 0.22 J/m² behind: electron barrier 0.67 eV, hole barrier 0.69 eV, dipole −0.45 eV and work of separation 0.87 J/m², with a bare ionisation energy of 5.65 eV for CuGaSe₂ and B–Se nearest across (its joined cell's furthest atom, of Ga, moved 0.72 Å; less sure, for the start of a reaction or of mixing)"], "bonding": "shortest distance across 1.98 Å (B–Cu, the film's atom first); contacts within 1.17 times their covalent radii and 0.7 Å of both atoms' shortest: B–Cu 9.6 per nm² at 1.98–2.21 Å, B–Se 1.0 per nm² at 2.07 Å, Ta–Cu 1.9 per nm² at 2.70–2.79 Å, Ta–Se 3.9 per nm² at 2.70–3.36 Å", "structure": {"cell_A": [[8.391, 6.188, 0.0], [-8.391, 6.188, 0.0], [0.0, 0.0, 50.4]], "symbols": "Se Ga Se Ga Se Cu Se Cu Se Ga Se Ga Se Cu Se Cu Se Ga Se Ga Se Cu Se Cu Se Ga Se Ga Se Cu Se Cu Se Ga Se Ga Se Cu Se Cu Se Ga Se Ga Se Cu Se Cu Se Ga Se Ga Se Cu Se Cu Se Ga Se Ga Se Cu Se Cu Se Ga Se Ga Se Cu Se Cu Se Ga Se Ga Se Cu Se Cu Se Ga Se Ga Se Cu Se Cu Se Ga Se Ga Se Cu Se Cu Se Ga Se Ga Se Cu Se Cu Se Ga Se Ga Se Cu Se Cu Se Ga Se Ga Se Cu Se Cu B Ta B B Ta B B Ta B B Ta B B Ta B B Ta B B Ta B B Ta B B Ta B B Ta B B Ta B B Ta B B Ta B B Ta B B Ta B B Ta B B Ta B B Ta B B Ta B B Ta B B Ta B B Ta B B Ta B B Ta B B Ta B B Ta B B Ta B B Ta B B Ta B B Ta B B Ta B B Ta B B Ta B B Ta B B Ta B B Ta B B Ta B B Ta B B Ta B B Ta B B Ta B B Ta B B Ta B B Ta B B Ta B B Ta B B Ta B B Ta B", "substrate_atoms": 120, "positions_from_the_learned_potential_A": [[-6.98, 5.31, 6.9], [-0.39, 7.03, 8.09], [-1.48, 9.1, 7.91], [-0.01, 10.85, 8.68], [1.48, 6.61, 9.46], [2.91, 8.52, 9.9], [1.4, 10.29, 10.6], [-5.63, 5.98, 11.22], [-1.4, 7.85, 11.83], [-0.0, 9.72, 12.47], [-4.22, 5.39, 13.1], [2.8, 7.25, 13.72], [1.4, 9.13, 14.37], [-5.59, 4.79, 14.97], [-1.38, 6.65, 15.59], [-0.0, 8.52, 16.22], [-4.2, 4.18, 16.82], [-0.0, 12.24, 17.47], [1.38, 7.92, 18.09], [2.8, 9.78, 18.71], [-6.99, 5.47, 19.36], [-0.0, 7.32, 19.96], [-1.38, 9.18, 20.58], [-0.0, 11.05, 21.21], [1.4, 6.71, 21.81], [2.8, 8.58, 22.46], [1.38, 10.45, 23.08], [-5.59, 6.12, 23.7], [-1.4, 7.99, 24.35], [-0.0, 9.85, 24.95], [-4.17, 5.52, 25.57], [2.88, 7.31, 26.22], [1.48, 9.22, 26.66], [-5.67, 4.96, 27.43], [-1.37, 6.69, 28.18], [0.05, 8.62, 28.48], [-4.14, 4.47, 29.16], [-1.49, 6.41, 30.58], [1.58, 7.97, 30.18], [3.09, 9.6, 30.96], [4.21, 5.31, 6.9], [-5.99, 7.03, 8.09], [1.31, 2.91, 7.91], [2.79, 4.66, 8.68], [-4.11, 6.61, 9.46], [-2.68, 8.52, 9.9], [4.2, 4.11, 10.6], [5.56, 5.98, 11.22], [1.39, 1.67, 11.83], [2.8, 3.53, 12.47], [6.97, 5.39, 13.1], [-2.8, 7.25, 13.72], [-4.2, 9.13, 14.37], [5.59, 4.79, 14.97], [-6.97, 6.65, 15.59], [2.8, 2.33, 16.22], [-1.4, 10.37, 16.82], [2.8, 6.06, 17.47], [-4.22, 7.92, 18.09], [-2.8, 9.78, 18.71], [4.2, 5.47, 19.36], [-5.59, 7.32, 19.96], [1.42, 2.99, 20.58], [2.8, 4.86, 21.21], [-4.2, 6.71, 21.81], [-2.8, 8.58, 22.46], [4.17, 4.26, 23.08], [5.59, 6.12, 23.7], [1.4, 1.81, 24.35], [2.8, 3.66, 24.95], [7.01, 5.52, 25.57], [-2.74, 7.33, 26.24], [-4.15, 9.19, 26.81], [5.53, 4.97, 27.38], [-7.02, 6.82, 28.34], [2.98, 2.41, 28.78], [-1.11, 10.66, 28.98], [0.21, 0.33, 30.56], [-3.72, 7.92, 30.67], [-1.38, 10.81, 31.21], [-1.38, 5.31, 6.9], [5.2, 7.03, 8.09], [4.11, 9.1, 7.91], [-2.81, 4.66, 8.68], [7.08, 6.61, 9.46], [0.11, 2.34, 9.9], [-1.4, 4.11, 10.6], [-0.03, 5.98, 11.22], [4.19, 7.85, 11.83], [-2.8, 3.53, 12.47], [1.38, 5.39, 13.1], [-0.0, 1.06, 13.72], [-1.4, 2.94, 14.37], [-0.0, 4.79, 14.97], [4.22, 6.65, 15.59], [-2.8, 2.33, 16.22], [1.4, 4.18, 16.82], [-2.8, 6.06, 17.47], [-1.42, 1.73, 18.09], [-0.0, 3.59, 18.71], [-1.4, 5.47, 19.36], [5.59, 7.32, 19.96], [4.22, 9.18, 20.58], [-2.8, 4.86, 21.21], [6.99, 6.71, 21.81], [-0.0, 2.4, 22.46], [-1.42, 4.26, 23.08], [-0.0, 6.12, 23.7], [4.2, 7.99, 24.35], [-2.8, 3.66, 24.95], [1.42, 5.52, 25.57], [0.12, 1.12, 26.31], [-1.33, 3.02, 26.72], [0.06, 4.86, 27.47], [4.1, 6.71, 28.15], [-2.98, 2.53, 28.39], [1.61, 4.35, 29.38], [2.81, 5.99, 30.96], [-1.88, 2.06, 30.41], [0.23, 3.12, 30.75], [-5.45, 4.67, 43.5], [1.18, 9.32, 43.08], [3.59, 9.32, 43.26], [-3.72, 3.13, 41.45], [-5.51, 4.67, 41.09], [-3.13, 4.67, 40.77], [2.2, 9.32, 39.38], [-3.82, 3.13, 39.03], [-5.64, 4.67, 38.69], [-4.53, 4.67, 37.3], [2.04, 9.31, 36.96], [-3.98, 3.13, 36.61], [1.35, 10.86, 35.22], [-4.67, 4.66, 34.87], [1.9, 9.31, 34.52], [3.03, 9.32, 33.06], [1.21, 10.87, 32.91], [-4.76, 4.69, 32.48], [-1.26, 6.22, 43.5], [-3.02, 4.67, 43.08], [-0.61, 4.67, 43.26], [0.48, 4.68, 41.45], [-1.32, 6.22, 41.09], [1.06, 6.22, 40.77], [-2.0, 4.67, 39.38], [0.38, 4.67, 39.03], [-1.44, 6.22, 38.69], [-0.34, 6.22, 37.3], [-2.16, 4.68, 36.96], [0.22, 4.68, 36.61], [-2.86, 6.22, 35.22], [-0.49, 6.22, 34.86], [-2.28, 4.66, 34.53], [-1.19, 4.65, 33.02], [-2.98, 6.21, 32.89], [-0.63, 6.2, 32.42], [2.94, 7.77, 43.5], [1.18, 6.22, 43.08], [3.59, 6.22, 43.26], [4.67, 6.22, 41.45], [2.88, 7.77, 41.09], [5.26, 7.77, 40.77], [2.2, 6.22, 39.38], [4.57, 6.22, 39.03], [2.76, 7.77, 38.69], [3.86, 7.77, 37.3], [2.04, 6.22, 36.96], [4.41, 6.22, 36.61], [1.33, 7.77, 35.22], [3.71, 7.77, 34.89], [1.89, 6.24, 34.52], [3.02, 6.23, 33.04], [1.19, 7.78, 32.81], [3.65, 7.77, 32.53], [-1.26, 3.13, 43.5], [5.37, 7.77, 43.08], [-0.61, 1.58, 43.26], [0.48, 1.58, 41.45], [-1.32, 3.13, 41.09], [1.06, 3.13, 40.77], [-2.0, 1.58, 39.38], [0.38, 1.58, 39.03], [-1.44, 3.13, 38.69], [-0.34, 3.13, 37.3], [6.23, 7.77, 36.96], [0.22, 1.58, 36.62], [-2.86, 3.12, 35.22], [-0.47, 3.13, 34.93], [6.12, 7.76, 34.56], [-1.16, 1.56, 33.15], [-2.96, 3.08, 32.84], [-0.57, 3.1, 32.59], [2.94, 4.67, 43.5], [1.18, 3.13, 43.08], [3.59, 3.13, 43.26], [-3.72, 9.32, 41.45], [2.88, 4.67, 41.09], [5.26, 4.67, 40.77], [2.2, 3.13, 39.38], [-3.82, 9.31, 39.03], [2.76, 4.67, 38.69], [3.86, 4.67, 37.3], [2.04, 3.13, 36.96], [-3.99, 9.32, 36.6], [1.34, 4.68, 35.22], [3.71, 4.69, 34.87], [1.93, 3.13, 34.54], [2.99, 3.14, 32.99], [1.2, 4.66, 32.9], [3.61, 4.67, 32.45], [7.13, 6.22, 43.5], [5.37, 4.67, 43.08], [-0.61, 10.86, 43.26], [0.48, 10.86, 41.45], [7.07, 6.22, 41.09], [-7.33, 6.22, 40.77], [-2.0, 10.86, 39.38], [0.38, 10.86, 39.03], [6.95, 6.22, 38.69], [8.05, 6.22, 37.3], [6.23, 4.67, 36.96], [0.22, 10.86, 36.62], [5.53, 6.23, 35.23], [7.93, 6.21, 34.91], [6.09, 4.69, 34.55], [-1.16, 10.87, 33.17], [5.4, 6.24, 32.89], [7.81, 6.24, 32.48], [-5.45, 7.77, 43.5], [-7.22, 6.22, 43.08], [-4.8, 6.22, 43.26], [-3.72, 6.22, 41.45], [-5.51, 7.77, 41.09], [-3.13, 7.77, 40.77], [-6.19, 6.22, 39.38], [-3.82, 6.22, 39.03], [-5.64, 7.77, 38.69], [-4.53, 7.77, 37.3], [-6.35, 6.22, 36.96], [-3.98, 6.22, 36.6], [1.35, 1.58, 35.24], [-4.67, 7.77, 34.87], [-6.46, 6.22, 34.54], [-5.39, 6.22, 32.97], [1.21, 1.58, 32.94], [-4.87, 7.78, 32.38], [-1.26, 9.32, 43.5], [-3.02, 7.77, 43.08], [-0.61, 7.77, 43.26], [0.48, 7.77, 41.45], [-1.32, 9.31, 41.09], [1.06, 9.32, 40.77], [-2.0, 7.77, 39.38], [0.38, 7.77, 39.03], [-1.44, 9.32, 38.69], [-0.34, 9.32, 37.3], [-2.16, 7.77, 36.95], [0.21, 7.76, 36.61], [-2.87, 9.31, 35.23], [-0.49, 9.31, 34.89], [-2.29, 7.77, 34.53], [-1.18, 7.77, 33.01], [-2.99, 9.32, 32.88], [-0.59, 9.32, 32.52]], "relaxed_positions_A": [[-6.98, 5.31, 6.9], [-0.39, 7.03, 8.09], [-1.48, 9.1, 7.91], [-0.01, 10.85, 8.68], [1.48, 6.61, 9.46], [2.91, 8.52, 9.9], [1.4, 10.29, 10.6], [-5.63, 5.98, 11.22], [-1.4, 7.85, 11.83], [0.0, 9.72, 12.47], [-4.22, 5.39, 13.1], [2.8, 7.25, 13.72], [1.4, 9.13, 14.37], [-5.59, 4.79, 14.97], [-1.38, 6.65, 15.59], [0.0, 8.52, 16.22], [-4.2, 4.18, 16.82], [0.0, 12.24, 17.47], [1.38, 7.92, 18.09], [2.8, 9.78, 18.71], [-6.99, 5.47, 19.36], [0.0, 7.32, 19.96], [-1.38, 9.18, 20.58], [0.0, 11.05, 21.21], [1.4, 6.71, 21.81], [2.8, 8.58, 22.46], [1.38, 10.45, 23.08], [-5.59, 6.12, 23.7], [-1.4, 7.99, 24.35], [0.0, 9.85, 24.95], [-4.17, 5.52, 25.57], [2.85, 7.33, 26.2], [1.46, 9.22, 26.67], [-5.68, 4.96, 27.42], [-1.39, 6.71, 28.19], [0.07, 8.62, 28.55], [-4.14, 4.49, 29.16], [-1.66, 6.53, 30.61], [1.64, 7.93, 30.19], [2.97, 9.72, 30.96], [4.21, 5.31, 6.9], [-5.99, 7.03, 8.09], [1.31, 2.91, 7.91], [2.79, 4.66, 8.68], [-4.11, 6.61, 9.46], [-2.68, 8.52, 9.9], [4.2, 4.11, 10.6], [5.56, 5.98, 11.22], [1.39, 1.67, 11.83], [2.8, 3.53, 12.47], [6.97, 5.39, 13.1], [-2.8, 7.25, 13.72], [-4.2, 9.13, 14.37], [5.59, 4.79, 14.97], [-6.97, 6.65, 15.59], [2.8, 2.33, 16.22], [-1.4, 10.37, 16.82], [2.8, 6.06, 17.47], [-4.22, 7.92, 18.09], [-2.8, 9.78, 18.71], [4.2, 5.47, 19.36], [-5.59, 7.32, 19.96], [1.42, 2.99, 20.58], [2.8, 4.86, 21.21], [-4.2, 6.71, 21.81], [-2.8, 8.58, 22.46], [4.17, 4.26, 23.08], [5.59, 6.12, 23.7], [1.4, 1.81, 24.35], [2.8, 3.66, 24.95], [7.01, 5.52, 25.57], [-2.74, 7.33, 26.24], [-4.14, 9.19, 26.76], [5.53, 4.97, 27.39], [-7.02, 6.82, 28.31], [3.0, 2.38, 28.74], [-1.09, 10.68, 28.98], [0.29, 0.3, 30.6], [-3.76, 7.95, 30.65], [-1.36, 10.81, 31.21], [-1.38, 5.31, 6.9], [5.2, 7.03, 8.09], [4.11, 9.1, 7.91], [-2.81, 4.66, 8.68], [7.08, 6.61, 9.46], [0.11, 2.34, 9.9], [-1.4, 4.11, 10.6], [-0.03, 5.98, 11.22], [4.19, 7.85, 11.83], [-2.8, 3.53, 12.47], [1.38, 5.39, 13.1], [0.0, 1.06, 13.72], [-1.4, 2.94, 14.37], [0.0, 4.79, 14.97], [4.22, 6.65, 15.59], [-2.8, 2.33, 16.22], [1.4, 4.18, 16.82], [-2.8, 6.06, 17.47], [-1.42, 1.73, 18.09], [0.0, 3.59, 18.71], [-1.4, 5.47, 19.36], [5.59, 7.32, 19.96], [4.22, 9.18, 20.58], [-2.8, 4.86, 21.21], [6.99, 6.71, 21.81], [0.0, 2.4, 22.46], [-1.42, 4.26, 23.08], [0.0, 6.12, 23.7], [4.2, 7.99, 24.35], [-2.8, 3.66, 24.95], [1.42, 5.52, 25.57], [0.08, 1.14, 26.29], [-1.35, 3.03, 26.72], [0.04, 4.88, 27.46], [4.08, 6.69, 28.12], [-3.01, 2.52, 28.41], [1.58, 4.29, 29.34], [2.72, 5.83, 30.9], [-1.91, 2.03, 30.42], [0.26, 3.03, 30.77], [-5.46, 4.67, 43.55], [1.17, 9.31, 43.13], [3.58, 9.31, 43.31], [-3.72, 3.13, 41.49], [-5.52, 4.67, 41.14], [-3.14, 4.67, 40.82], [2.19, 9.31, 39.43], [-3.82, 3.12, 39.08], [-5.64, 4.67, 38.74], [-4.54, 4.67, 37.35], [2.03, 9.31, 37.01], [-3.98, 3.12, 36.65], [1.35, 10.86, 35.25], [-4.66, 4.65, 34.93], [1.91, 9.3, 34.55], [3.05, 9.32, 33.06], [1.23, 10.87, 32.93], [-4.76, 4.7, 32.5], [-1.26, 6.22, 43.55], [-3.02, 4.67, 43.13], [-0.61, 4.67, 43.31], [0.47, 4.67, 41.49], [-1.32, 6.22, 41.14], [1.06, 6.22, 40.82], [-2.0, 4.67, 39.43], [0.37, 4.67, 39.08], [-1.45, 6.22, 38.74], [-0.34, 6.22, 37.35], [-2.16, 4.68, 37.01], [0.21, 4.68, 36.64], [-2.84, 6.22, 35.26], [-0.47, 6.23, 34.89], [-2.28, 4.66, 34.55], [-1.18, 4.66, 32.97], [-2.98, 6.21, 32.94], [-0.61, 6.2, 32.43], [2.93, 7.77, 43.55], [1.17, 6.22, 43.13], [3.58, 6.22, 43.31], [4.67, 6.22, 41.49], [2.87, 7.77, 41.14], [5.25, 7.77, 40.82], [2.19, 6.22, 39.43], [4.57, 6.22, 39.08], [2.75, 7.77, 38.74], [3.85, 7.77, 37.35], [2.03, 6.22, 37.01], [4.41, 6.22, 36.65], [1.34, 7.77, 35.25], [3.73, 7.77, 34.96], [1.91, 6.24, 34.54], [3.03, 6.23, 32.97], [1.2, 7.77, 32.85], [3.66, 7.77, 32.58], [-1.26, 3.12, 43.55], [5.37, 7.77, 43.13], [-0.61, 1.58, 43.31], [0.47, 1.58, 41.49], [-1.32, 3.12, 41.14], [1.06, 3.13, 40.82], [-2.0, 1.58, 39.43], [0.37, 1.58, 39.08], [-1.45, 3.12, 38.74], [-0.34, 3.12, 37.35], [6.22, 7.76, 37.0], [0.22, 1.58, 36.66], [-2.85, 3.13, 35.26], [-0.46, 3.12, 34.98], [6.12, 7.76, 34.59], [-1.15, 1.56, 33.17], [-2.94, 3.08, 32.89], [-0.57, 3.1, 32.61], [2.93, 4.67, 43.55], [1.17, 3.12, 43.13], [3.58, 3.12, 43.31], [-3.72, 9.31, 41.49], [2.87, 4.67, 41.14], [5.25, 4.67, 40.82], [2.19, 3.13, 39.43], [-3.82, 9.31, 39.08], [2.75, 4.67, 38.74], [3.85, 4.67, 37.35], [2.03, 3.14, 37.01], [-3.99, 9.32, 36.64], [1.35, 4.68, 35.25], [3.72, 4.68, 34.91], [1.93, 3.13, 34.57], [3.01, 3.13, 33.0], [1.2, 4.65, 32.92], [3.61, 4.66, 32.48], [7.13, 6.22, 43.55], [5.37, 4.67, 43.13], [-0.61, 10.86, 43.31], [0.47, 10.86, 41.49], [7.07, 6.22, 41.14], [-7.33, 6.22, 40.82], [-2.0, 10.86, 39.43], [0.37, 10.86, 39.08], [6.95, 6.22, 38.74], [8.05, 6.22, 37.35], [6.23, 4.67, 37.02], [0.22, 10.85, 36.65], [5.53, 6.22, 35.26], [7.92, 6.22, 34.96], [6.1, 4.68, 34.57], [-1.14, 10.86, 33.18], [5.42, 6.25, 32.92], [7.82, 6.23, 32.51], [-5.46, 7.77, 43.55], [-7.22, 6.22, 43.13], [-4.81, 6.22, 43.31], [-3.72, 6.22, 41.49], [-5.52, 7.77, 41.14], [-3.14, 7.77, 40.82], [-6.2, 6.22, 39.43], [-3.82, 6.22, 39.08], [-5.64, 7.77, 38.74], [-4.54, 7.77, 37.35], [-6.36, 6.21, 37.0], [-3.99, 6.22, 36.65], [1.35, 1.58, 35.26], [-4.66, 7.77, 34.94], [-6.46, 6.22, 34.57], [-5.37, 6.23, 32.99], [1.23, 1.58, 32.96], [-4.85, 7.77, 32.41], [-1.26, 9.31, 43.55], [-3.02, 7.77, 43.13], [-0.61, 7.77, 43.31], [0.47, 7.77, 41.49], [-1.32, 9.31, 41.14], [1.06, 9.31, 40.82], [-2.0, 7.77, 39.43], [0.37, 7.77, 39.08], [-1.45, 9.31, 38.74], [-0.34, 9.31, 37.35], [-2.16, 7.77, 37.01], [0.21, 7.76, 36.64], [-2.85, 9.31, 35.26], [-0.46, 9.31, 34.93], [-2.29, 7.77, 34.56], [-1.17, 7.77, 32.92], [-2.98, 9.31, 32.91], [-0.57, 9.32, 32.53]], "largest_force_eV_per_A": 0.039}, "notes_on_the_results": {"warnings": ["The joined cell has rearranged, moving an atom of Cu in CuGaSe₂ by 1.7 Å, and another search could end elsewhere.", "The crystals have begun to react or mix, and the values include that. These atoms have lost at least half of their shortest bonds to their own crystal, and are bonded to the other: 1 Cu of CuGaSe₂ (from Se to B)."]}, "run_times": ["structure search with the learned potential PET-MAD and D3 (264 atoms): 582 s on 16 vCPUs (AMD EPYC).", "r²SCAN+rVV10 potentials and edges of a bulk crystal in our DFT code (8 atoms): 7 s on 16 vCPUs (AMD EPYC).", "HSE06 band edges of a bulk crystal in our DFT code (8 atoms): 14 s on 16 vCPUs (AMD EPYC).", "r²SCAN+rVV10 relaxation of a slab in our DFT code, 5 runs (120 to 264 atoms): 149 to 1,885 s each on 16 vCPUs (AMD EPYC, Intel Xeon).", "r²SCAN+rVV10 single point of a slab in our DFT code, 2 runs (264 atoms): 751 to 946 s each on 60 vCPUs (Intel Xeon).", "r²SCAN+rVV10 single point of a slab in our DFT code, 3 runs (120 to 144 atoms): 217 to 407 s each on 16 vCPUs (Intel Xeon)."]}